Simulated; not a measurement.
{"series": "Thermal ALD from Ru(CH2CHCHCH2)(PhEt) and O2", "what_changes": "the film or its face", "about": "These values are gathered from the members' own records, and the series may have further members that aren't given here. A pair of members is compared in the methods that have both. The methods disagree on it if two put it in opposite orders, each by more than any stated margin, and it's otherwise too close to tell if one is within that margin. Signs are counted likewise. A percentage is null where the mean size is within the margin. Agreement between methods doesn't show that they're right.", "quantities": [{"quantity": "the lowest temperature at which the film grows, limited or not, in K", "methods_and_checks": ["Our own mean-field simulations of thermal ALD on one face of the film, every 25 °C from 50 to 650 °C, with rate constants from plane-wave DFT: rev-vdW-DF2's structures and vibrations, and each functional's single points. Doses are 10 Pa of the precursor for 2 s and 100 Pa of each co-reactant for 10 s. optB88-vdW is close kin to rev-vdW-DF2, and RPBE has no dispersion, which can give a molecule a false barrier to landing. The model has only the film's own surface and buries free carbon only where a quantity says so, so it can miss the decomposition that ends a real window. It assumes that by-products never return, so that an uphill cycle can run, that a dose of Si or B limits itself, and that just one layer of a compound film can react in a cycle, and mixes freely. It also assumes that H and a co-reactant's own species don't crowd the precursor's, though in DFT's layers they do. Many windows rest on that, so a note gives rev-vdW-DF2's value with shared crowding where it differs. Each cycle has its own list of steps, whose choice can change a carbon-bearing precursor's growth hundreds of times, and decide whether there is any. A full layer can jam, since a step's products need their whole size in it, which can give a false lack of growth. Growth can be very sensitive to those sizes: making one residue 7% smaller cut one cycle's a hundredfold, and giving fragments that differ only in H their own sizes, in place of one, moved some onsets by over 200 K, in several functionals alike. Growth counts as the film's where it's near its composition, the precursor doesn't go on depositing with its residues, and no one foreign solid stays favoured, with over one atom a nm² of its foreign elements on the face, through all the doses (in unlimited growth, the precursor's) of the last cycle, or of most of the last ones where they swing. One usually is after some dose, so a real film may be impure. Growth doesn't count as self-limited where a longer dose of the precursor, or of a co-reactant with Al or Zn, was found to raise the deposit steeply, to several layers. All four functionals put every checked deposition from a halide, a carbonyl or RuO4 too far uphill, by about half of its enthalpy's mean size, so a lack of growth, or etching, may be false even where they agree. This model missed our pass mark against published processes (70% of each outcome right, and temperatures within 50 K, better than guessing their median and 75% in order). So did an earlier version, whose cases guided its changes. It ran at its own doses, on flat faces, and is fitted to no case, but wasn't built blind to any. Growth counted, self-limited or not, at any temperature that the paper tried, unless one foreign solid stayed favoured. The figures are rev-vdW-DF2's. Its new cases are too few for a pass. Of 6 processes that grew the metal, it grew it in 3, but all of those are just old cases with one more dose. In 6 that grew an oxide or a nitride, it grew no metal, but nothing else either. For 7 precursors, its temperatures of decomposition were a mean 219 K from the published ones (42% of the absolute temperature; +162 K with its sign), or 120 K (23%; +40 K) if their carbon can become graphite, against 85 K for guessing their median. Many of the published ones are only upper bounds, and one is disputed. On the old cases, which are no test of the changes, it grew the metal in 19 of the 24 that did (RPBE in 4, and rev-vdW-DF2 in 2 if every adsorbate crowds every other), and wrongly in 3 of the 11 that didn't. It was off by 78 K (16%; +58 K) in 18 lowest reported temperatures of growth, against 47 K for guessing, and by 267 K (50%; +255 K) in 8 of decomposition, or 126 K (24%; +37 K) with graphite, against 86 K. Temperatures outside 50 to 650 °C count as those ends, and without graphite 9 of the 15 precursors didn't decompose below 650 °C. Most of the processes that grew the metal burn the ligands of Ru, Rh or Ir, and none confirms the model's growth from a chloride, or of a silicide or an aluminide. The model also missed our pass mark on published processes for Co, Cu, Ni, Pt, W and four nitrides, with no silicide or aluminide among them. They were listed beforehand, but the model was then changed after runs on closely related cycles, and a few weren't calculated. In rev-vdW-DF2 it grew the metal in 13 of 15 that did (7 if every adsorbate crowds every other, and 4 in RPBE), though two of those were only a Cu precursor's own decomposition. The count stayed at 13 until more of nitrogen's steps were added, which made it 14, but that came after these results had been seen, so the gain is no test. It grew the metal in just 2 of 12 more that had been set aside as poorer tests. It grew a conducting nitride in 2 of 10 that did, and only from 450 °C. Of 28 that gave an oxide, another nitride or nothing, it wrongly grew the conductor in 11 (4 with that crowding), and nothing in 14. With O₂ or O₃ as the only co-reactant, all 12 processes of Co, Cu, Ni and W really gave oxides, but it gave the metal in 7. It was off by a mean 122 K (23% of the absolute temperature; +89 K with its sign) in 11 lowest reported temperatures of growth, most of all on the nitrides, against 79 K for guessing their median. In 11 temperatures of decomposition, many only bounds and none on Cu or Ni, it was off by 264 K (51%; +264 K), or 135 K (26%; +84 K) with graphite, against 66 K. Those figures count as 650 °C the 2 that didn't grow below that, and the 7 that didn't decompose (1 with graphite)."], "members": [{"member": "Ru(0001)", "note": "With shared crowding, none. How much of it would form wasn't calculated. At 350 °C rev-vdW-DF2 favours solid C after Ru(CH2CHCHCH2)(PhEt), by 0.79 eV an atom; and RuO2 after O2, by 0.64 eV an atom. The model keeps such atoms on top, for another dose to remove, so a real film may be less pure, or that solid. As the precursor lands, a ligand already lets go of much of its hold on the metal, so its binding includes that, and its first barriers aren't those of the whole molecule. Whether a search finds such a form is partly chance, and can make similar precursors' binding differ by over 2 eV. The precursor's carbon has no sink in the model's main runs, so any that stays shuts the face, and limits the growth by assumption. A lack of deposition by the precursor alone, or a window's upper end, is therefore no sign that it's stable. In the other limit, if its carbon can also become graphite with no barrier, which may be too easy, the precursor alone first goes on depositing at 200 °C in rev-vdW-DF2. Only bare C atoms and chains become graphite, so any other fragments can jam the face, and delay that by over 100 K. RuO2 leaves as fast as its vapour pressure in the model allows at 500 °C in RPBE. That rate is an upper bound, and the pressure can be several powers of ten off, so any etching, onset or end of growth there is unsure. ", "r²SCAN+rVV10": 623.0, "optB88-vdW": 623.0}, {"member": "Ru(10-11)", "note": "With shared crowding, none. At 300 °C rev-vdW-DF2 favours solid C after Ru(CH2CHCHCH2)(PhEt), by 0.68 eV an atom; and RuO2 after O2, by 0.68 eV an atom. The model keeps such atoms on top, for another dose to remove, so a real film may be less pure, or that solid. As the precursor lands, a ligand already lets go of much of its hold on the metal, so its binding includes that, and its first barriers aren't those of the whole molecule. Whether a search finds such a form is partly chance, and can make similar precursors' binding differ by over 2 eV. The precursor's carbon has no sink in the model's main runs, so any that stays shuts the face, and limits the growth by assumption. A lack of deposition by the precursor alone, or a window's upper end, is therefore no sign that it's stable. In the other limit, if its carbon can also become graphite with no barrier, which may be too easy, the precursor alone first goes on depositing at 400 °C in rev-vdW-DF2. Only bare C atoms and chains become graphite, so any other fragments can jam the face, and delay that by over 100 K. RuO3 leaves as fast as its vapour pressure in the model allows at 625 to 650 °C in r²SCAN+rVV10. That rate is an upper bound, and the pressure can be several powers of ten off, so any etching, onset or end of growth there is unsure. Near or below the simulated amounts of O*, DFT's layers rebuild the face or react, so their saturation is unsure, and a real face may go on reacting."}, {"member": "Ru(10-15)", "note": "With shared crowding, none. How much of it would form wasn't calculated. At 250 °C rev-vdW-DF2 favours solid C after Ru(CH2CHCHCH2)(PhEt), by 0.44 eV an atom; and RuO2 after O2, by 0.72 eV an atom. The model keeps such atoms on top, for another dose to remove, so a real film may be less pure, or that solid. In the model all sites are alike, and each fragment and top has the best place that was found, so on this face every site can act as the step's edge, and the terraces have no paths of their own. As the precursor lands, a ligand already lets go of much of its hold on the metal, so its binding includes that, and its first barriers aren't those of the whole molecule. Whether a search finds such a form is partly chance, and can make similar precursors' binding differ by over 2 eV. The precursor's carbon has no sink in the model's main runs, so any that stays shuts the face, and limits the growth by assumption. A lack of deposition by the precursor alone, or a window's upper end, is therefore no sign that it's stable. In the other limit, if its carbon can also become graphite with no barrier, which may be too easy, the precursor alone first goes on depositing at 625 °C in rev-vdW-DF2. Only bare C atoms and chains become graphite, so any other fragments can jam the face, and delay that by over 100 K. RuO2 or RuO3 leaves as fast as its vapour pressure in the model allows at 550 to 650 °C in rev-vdW-DF2; 600 to 650 °C in r²SCAN+rVV10; 525 to 650 °C in optB88-vdW; 400 to 575 °C in RPBE. That rate is an upper bound, and the pressure can be several powers of ten off, so any etching, onset or end of growth there is unsure. Growth counts as self-limited at 400 to 500 °C in rev-vdW-DF2; 375 to 525 °C in r²SCAN+rVV10; 525 °C in optB88-vdW, though it's unlimited at a lower temperature. Only thresholds tell the two apart, so it may still rise in step with the dose. Up to 400 °C the film is etched as RuO4 in only some functionals (200 and 325 to 400 °C in RPBE), so that may be their error. Near or below the simulated amounts of O*, DFT's layers rebuild the face or react, so their saturation is unsure, and a real face may go on reacting.", "rev-vdW-DF2": 448.0, "optB88-vdW": 798.0, "RPBE": 498.0}]}, {"quantity": "the lowest temperature at which one dose of the precursor by itself leaves a C atom a nm² in broken ligands, in K", "methods_and_checks": ["Our own mean-field simulations of thermal ALD on one face of the film, every 25 °C from 50 to 650 °C, with rate constants from plane-wave DFT: rev-vdW-DF2's structures and vibrations, and each functional's single points. Doses are 10 Pa of the precursor for 2 s and 100 Pa of each co-reactant for 10 s. optB88-vdW is close kin to rev-vdW-DF2, and RPBE has no dispersion, which can give a molecule a false barrier to landing. The model has only the film's own surface and buries free carbon only where a quantity says so, so it can miss the decomposition that ends a real window. It assumes that by-products never return, so that an uphill cycle can run, that a dose of Si or B limits itself, and that just one layer of a compound film can react in a cycle, and mixes freely. It also assumes that H and a co-reactant's own species don't crowd the precursor's, though in DFT's layers they do. Many windows rest on that, so a note gives rev-vdW-DF2's value with shared crowding where it differs. Each cycle has its own list of steps, whose choice can change a carbon-bearing precursor's growth hundreds of times, and decide whether there is any. A full layer can jam, since a step's products need their whole size in it, which can give a false lack of growth. Growth can be very sensitive to those sizes: making one residue 7% smaller cut one cycle's a hundredfold, and giving fragments that differ only in H their own sizes, in place of one, moved some onsets by over 200 K, in several functionals alike. Growth counts as the film's where it's near its composition, the precursor doesn't go on depositing with its residues, and no one foreign solid stays favoured, with over one atom a nm² of its foreign elements on the face, through all the doses (in unlimited growth, the precursor's) of the last cycle, or of most of the last ones where they swing. One usually is after some dose, so a real film may be impure. Growth doesn't count as self-limited where a longer dose of the precursor, or of a co-reactant with Al or Zn, was found to raise the deposit steeply, to several layers. All four functionals put every checked deposition from a halide, a carbonyl or RuO4 too far uphill, by about half of its enthalpy's mean size, so a lack of growth, or etching, may be false even where they agree. This model missed our pass mark against published processes (70% of each outcome right, and temperatures within 50 K, better than guessing their median and 75% in order). So did an earlier version, whose cases guided its changes. It ran at its own doses, on flat faces, and is fitted to no case, but wasn't built blind to any. Growth counted, self-limited or not, at any temperature that the paper tried, unless one foreign solid stayed favoured. The figures are rev-vdW-DF2's. Its new cases are too few for a pass. Of 6 processes that grew the metal, it grew it in 3, but all of those are just old cases with one more dose. In 6 that grew an oxide or a nitride, it grew no metal, but nothing else either. For 7 precursors, its temperatures of decomposition were a mean 219 K from the published ones (42% of the absolute temperature; +162 K with its sign), or 120 K (23%; +40 K) if their carbon can become graphite, against 85 K for guessing their median. Many of the published ones are only upper bounds, and one is disputed. On the old cases, which are no test of the changes, it grew the metal in 19 of the 24 that did (RPBE in 4, and rev-vdW-DF2 in 2 if every adsorbate crowds every other), and wrongly in 3 of the 11 that didn't. It was off by 78 K (16%; +58 K) in 18 lowest reported temperatures of growth, against 47 K for guessing, and by 267 K (50%; +255 K) in 8 of decomposition, or 126 K (24%; +37 K) with graphite, against 86 K. Temperatures outside 50 to 650 °C count as those ends, and without graphite 9 of the 15 precursors didn't decompose below 650 °C. Most of the processes that grew the metal burn the ligands of Ru, Rh or Ir, and none confirms the model's growth from a chloride, or of a silicide or an aluminide. The model also missed our pass mark on published processes for Co, Cu, Ni, Pt, W and four nitrides, with no silicide or aluminide among them. They were listed beforehand, but the model was then changed after runs on closely related cycles, and a few weren't calculated. In rev-vdW-DF2 it grew the metal in 13 of 15 that did (7 if every adsorbate crowds every other, and 4 in RPBE), though two of those were only a Cu precursor's own decomposition. The count stayed at 13 until more of nitrogen's steps were added, which made it 14, but that came after these results had been seen, so the gain is no test. It grew the metal in just 2 of 12 more that had been set aside as poorer tests. It grew a conducting nitride in 2 of 10 that did, and only from 450 °C. Of 28 that gave an oxide, another nitride or nothing, it wrongly grew the conductor in 11 (4 with that crowding), and nothing in 14. With O₂ or O₃ as the only co-reactant, all 12 processes of Co, Cu, Ni and W really gave oxides, but it gave the metal in 7. It was off by a mean 122 K (23% of the absolute temperature; +89 K with its sign) in 11 lowest reported temperatures of growth, most of all on the nitrides, against 79 K for guessing their median. In 11 temperatures of decomposition, many only bounds and none on Cu or Ni, it was off by 264 K (51%; +264 K), or 135 K (26%; +84 K) with graphite, against 66 K. Those figures count as 650 °C the 2 that didn't grow below that, and the 7 that didn't decompose (1 with graphite)."], "members": [{"member": "Ru(0001)", "note": "Perhaps lower in rev-vdW-DF2, r²SCAN+rVV10, optB88-vdW and RPBE. As the precursor lands, a ligand already lets go of much of its hold on the metal, so its binding includes that, and its first barriers aren't those of the whole molecule. Whether a search finds such a form is partly chance, and can make similar precursors' binding differ by over 2 eV. The precursor's carbon has no sink in the model's main runs, so any that stays shuts the face, and limits the growth by assumption. A lack of deposition by the precursor alone, or a window's upper end, is therefore no sign that it's stable. In the other limit, if its carbon can also become graphite with no barrier, which may be too easy, the precursor alone first goes on depositing at 200 °C in rev-vdW-DF2. Only bare C atoms and chains become graphite, so any other fragments can jam the face, and delay that by over 100 K.", "rev-vdW-DF2": 323.0, "r²SCAN+rVV10": 323.0, "optB88-vdW": 323.0, "RPBE": 323.0}, {"member": "Ru(10-11)", "note": "Perhaps lower in rev-vdW-DF2, r²SCAN+rVV10, optB88-vdW and RPBE. As the precursor lands, a ligand already lets go of much of its hold on the metal, so its binding includes that, and its first barriers aren't those of the whole molecule. Whether a search finds such a form is partly chance, and can make similar precursors' binding differ by over 2 eV. The precursor's carbon has no sink in the model's main runs, so any that stays shuts the face, and limits the growth by assumption. A lack of deposition by the precursor alone, or a window's upper end, is therefore no sign that it's stable. In the other limit, if its carbon can also become graphite with no barrier, which may be too easy, the precursor alone first goes on depositing at 400 °C in rev-vdW-DF2. Only bare C atoms and chains become graphite, so any other fragments can jam the face, and delay that by over 100 K.", "rev-vdW-DF2": 323.0, "r²SCAN+rVV10": 323.0, "optB88-vdW": 323.0, "RPBE": 323.0}, {"member": "Ru(10-15)", "note": "Perhaps lower in rev-vdW-DF2, r²SCAN+rVV10, optB88-vdW and RPBE. In the model all sites are alike, and each fragment and top has the best place that was found, so on this face every site can act as the step's edge, and the terraces have no paths of their own. As the precursor lands, a ligand already lets go of much of its hold on the metal, so its binding includes that, and its first barriers aren't those of the whole molecule. Whether a search finds such a form is partly chance, and can make similar precursors' binding differ by over 2 eV. The precursor's carbon has no sink in the model's main runs, so any that stays shuts the face, and limits the growth by assumption. A lack of deposition by the precursor alone, or a window's upper end, is therefore no sign that it's stable. In the other limit, if its carbon can also become graphite with no barrier, which may be too easy, the precursor alone first goes on depositing at 625 °C in rev-vdW-DF2. Only bare C atoms and chains become graphite, so any other fragments can jam the face, and delay that by over 100 K.", "rev-vdW-DF2": 323.0, "r²SCAN+rVV10": 323.0, "optB88-vdW": 323.0, "RPBE": 323.0}], "agreement": {"margin": 25.0, "all methods but RPBE": {"on_each_member's_sign": {"agree": 3, "disagree": 0}, "on_each_pair's_order": {"agree": 0, "disagree": 0, "too_close_to_tell": 3}}, "all methods": {"on_each_member's_sign": {"agree": 3, "disagree": 0}, "on_each_pair's_order": {"agree": 0, "disagree": 0, "too_close_to_tell": 3}}, "r²SCAN+rVV10 against rev-vdW-DF2": {"on_each_member's_sign": {"agree": 3, "disagree": 0}, "on_each_pair's_order": {"agree": 0, "disagree": 0, "too_close_to_tell": 3}, "mean_difference": 0.0, "mean_absolute_difference_as_percent_of_the_mean_size": 0.0, "mean_absolute_difference_in_changes_between_members_as_percent_of_their_mean_size": null}, "optB88-vdW against rev-vdW-DF2": {"on_each_member's_sign": {"agree": 3, "disagree": 0}, "on_each_pair's_order": {"agree": 0, "disagree": 0, "too_close_to_tell": 3}, "mean_difference": 0.0, "mean_absolute_difference_as_percent_of_the_mean_size": 0.0, "mean_absolute_difference_in_changes_between_members_as_percent_of_their_mean_size": null}, "RPBE against rev-vdW-DF2": {"on_each_member's_sign": {"agree": 3, "disagree": 0}, "on_each_pair's_order": {"agree": 0, "disagree": 0, "too_close_to_tell": 3}, "mean_difference": 0.0, "mean_absolute_difference_as_percent_of_the_mean_size": 0.0, "mean_absolute_difference_in_changes_between_members_as_percent_of_their_mean_size": null}}}, {"quantity": "the lowest temperature at which the precursor by itself goes on depositing if its carbon can also become graphite with no barrier, in K", "methods_and_checks": ["Our own mean-field simulations of thermal ALD on one face of the film, every 25 °C from 50 to 650 °C, with rate constants from plane-wave DFT: rev-vdW-DF2's structures and vibrations, and each functional's single points. Doses are 10 Pa of the precursor for 2 s and 100 Pa of each co-reactant for 10 s. optB88-vdW is close kin to rev-vdW-DF2, and RPBE has no dispersion, which can give a molecule a false barrier to landing. The model has only the film's own surface and buries free carbon only where a quantity says so, so it can miss the decomposition that ends a real window. It assumes that by-products never return, so that an uphill cycle can run, that a dose of Si or B limits itself, and that just one layer of a compound film can react in a cycle, and mixes freely. It also assumes that H and a co-reactant's own species don't crowd the precursor's, though in DFT's layers they do. Many windows rest on that, so a note gives rev-vdW-DF2's value with shared crowding where it differs. Each cycle has its own list of steps, whose choice can change a carbon-bearing precursor's growth hundreds of times, and decide whether there is any. A full layer can jam, since a step's products need their whole size in it, which can give a false lack of growth. Growth can be very sensitive to those sizes: making one residue 7% smaller cut one cycle's a hundredfold, and giving fragments that differ only in H their own sizes, in place of one, moved some onsets by over 200 K, in several functionals alike. Growth counts as the film's where it's near its composition, the precursor doesn't go on depositing with its residues, and no one foreign solid stays favoured, with over one atom a nm² of its foreign elements on the face, through all the doses (in unlimited growth, the precursor's) of the last cycle, or of most of the last ones where they swing. One usually is after some dose, so a real film may be impure. Growth doesn't count as self-limited where a longer dose of the precursor, or of a co-reactant with Al or Zn, was found to raise the deposit steeply, to several layers. All four functionals put every checked deposition from a halide, a carbonyl or RuO4 too far uphill, by about half of its enthalpy's mean size, so a lack of growth, or etching, may be false even where they agree. This model missed our pass mark against published processes (70% of each outcome right, and temperatures within 50 K, better than guessing their median and 75% in order). So did an earlier version, whose cases guided its changes. It ran at its own doses, on flat faces, and is fitted to no case, but wasn't built blind to any. Growth counted, self-limited or not, at any temperature that the paper tried, unless one foreign solid stayed favoured. The figures are rev-vdW-DF2's. Its new cases are too few for a pass. Of 6 processes that grew the metal, it grew it in 3, but all of those are just old cases with one more dose. In 6 that grew an oxide or a nitride, it grew no metal, but nothing else either. For 7 precursors, its temperatures of decomposition were a mean 219 K from the published ones (42% of the absolute temperature; +162 K with its sign), or 120 K (23%; +40 K) if their carbon can become graphite, against 85 K for guessing their median. Many of the published ones are only upper bounds, and one is disputed. On the old cases, which are no test of the changes, it grew the metal in 19 of the 24 that did (RPBE in 4, and rev-vdW-DF2 in 2 if every adsorbate crowds every other), and wrongly in 3 of the 11 that didn't. It was off by 78 K (16%; +58 K) in 18 lowest reported temperatures of growth, against 47 K for guessing, and by 267 K (50%; +255 K) in 8 of decomposition, or 126 K (24%; +37 K) with graphite, against 86 K. Temperatures outside 50 to 650 °C count as those ends, and without graphite 9 of the 15 precursors didn't decompose below 650 °C. Most of the processes that grew the metal burn the ligands of Ru, Rh or Ir, and none confirms the model's growth from a chloride, or of a silicide or an aluminide. The model also missed our pass mark on published processes for Co, Cu, Ni, Pt, W and four nitrides, with no silicide or aluminide among them. They were listed beforehand, but the model was then changed after runs on closely related cycles, and a few weren't calculated. In rev-vdW-DF2 it grew the metal in 13 of 15 that did (7 if every adsorbate crowds every other, and 4 in RPBE), though two of those were only a Cu precursor's own decomposition. The count stayed at 13 until more of nitrogen's steps were added, which made it 14, but that came after these results had been seen, so the gain is no test. It grew the metal in just 2 of 12 more that had been set aside as poorer tests. It grew a conducting nitride in 2 of 10 that did, and only from 450 °C. Of 28 that gave an oxide, another nitride or nothing, it wrongly grew the conductor in 11 (4 with that crowding), and nothing in 14. With O₂ or O₃ as the only co-reactant, all 12 processes of Co, Cu, Ni and W really gave oxides, but it gave the metal in 7. It was off by a mean 122 K (23% of the absolute temperature; +89 K with its sign) in 11 lowest reported temperatures of growth, most of all on the nitrides, against 79 K for guessing their median. In 11 temperatures of decomposition, many only bounds and none on Cu or Ni, it was off by 264 K (51%; +264 K), or 135 K (26%; +84 K) with graphite, against 66 K. Those figures count as 650 °C the 2 that didn't grow below that, and the 7 that didn't decompose (1 with graphite)."], "members": [{"member": "Ru(0001)", "note": "As the precursor lands, a ligand already lets go of much of its hold on the metal, so its binding includes that, and its first barriers aren't those of the whole molecule. Whether a search finds such a form is partly chance, and can make similar precursors' binding differ by over 2 eV. The precursor's carbon has no sink in the model's main runs, so any that stays shuts the face, and limits the growth by assumption. A lack of deposition by the precursor alone, or a window's upper end, is therefore no sign that it's stable. In the other limit, if its carbon can also become graphite with no barrier, which may be too easy, the precursor alone first goes on depositing at 200 °C in rev-vdW-DF2. Only bare C atoms and chains become graphite, so any other fragments can jam the face, and delay that by over 100 K.", "r²SCAN+rVV10": 498.0, "RPBE": 448.0}, {"member": "Ru(10-11)", "note": "With shared crowding, 623 K. As the precursor lands, a ligand already lets go of much of its hold on the metal, so its binding includes that, and its first barriers aren't those of the whole molecule. Whether a search finds such a form is partly chance, and can make similar precursors' binding differ by over 2 eV. The precursor's carbon has no sink in the model's main runs, so any that stays shuts the face, and limits the growth by assumption. A lack of deposition by the precursor alone, or a window's upper end, is therefore no sign that it's stable. In the other limit, if its carbon can also become graphite with no barrier, which may be too easy, the precursor alone first goes on depositing at 400 °C in rev-vdW-DF2. Only bare C atoms and chains become graphite, so any other fragments can jam the face, and delay that by over 100 K.", "rev-vdW-DF2": 673.0, "r²SCAN+rVV10": 723.0, "optB88-vdW": 598.0, "RPBE": 498.0}, {"member": "Ru(10-15)", "note": "No temperature can be given in r²SCAN+rVV10. With shared crowding, 423 K. In the model all sites are alike, and each fragment and top has the best place that was found, so on this face every site can act as the step's edge, and the terraces have no paths of their own. As the precursor lands, a ligand already lets go of much of its hold on the metal, so its binding includes that, and its first barriers aren't those of the whole molecule. Whether a search finds such a form is partly chance, and can make similar precursors' binding differ by over 2 eV. The precursor's carbon has no sink in the model's main runs, so any that stays shuts the face, and limits the growth by assumption. A lack of deposition by the precursor alone, or a window's upper end, is therefore no sign that it's stable. In the other limit, if its carbon can also become graphite with no barrier, which may be too easy, the precursor alone first goes on depositing at 625 °C in rev-vdW-DF2. Only bare C atoms and chains become graphite, so any other fragments can jam the face, and delay that by over 100 K.", "rev-vdW-DF2": 898.0}]}, {"quantity": "the width of the film's window of self-limited growth up to 400 °C, in K (25 for each temperature in it)", "methods_and_checks": ["Our own mean-field simulations of thermal ALD on one face of the film, every 25 °C from 50 to 650 °C, with rate constants from plane-wave DFT: rev-vdW-DF2's structures and vibrations, and each functional's single points. Doses are 10 Pa of the precursor for 2 s and 100 Pa of each co-reactant for 10 s. optB88-vdW is close kin to rev-vdW-DF2, and RPBE has no dispersion, which can give a molecule a false barrier to landing. The model has only the film's own surface and buries free carbon only where a quantity says so, so it can miss the decomposition that ends a real window. It assumes that by-products never return, so that an uphill cycle can run, that a dose of Si or B limits itself, and that just one layer of a compound film can react in a cycle, and mixes freely. It also assumes that H and a co-reactant's own species don't crowd the precursor's, though in DFT's layers they do. Many windows rest on that, so a note gives rev-vdW-DF2's value with shared crowding where it differs. Each cycle has its own list of steps, whose choice can change a carbon-bearing precursor's growth hundreds of times, and decide whether there is any. A full layer can jam, since a step's products need their whole size in it, which can give a false lack of growth. Growth can be very sensitive to those sizes: making one residue 7% smaller cut one cycle's a hundredfold, and giving fragments that differ only in H their own sizes, in place of one, moved some onsets by over 200 K, in several functionals alike. Growth counts as the film's where it's near its composition, the precursor doesn't go on depositing with its residues, and no one foreign solid stays favoured, with over one atom a nm² of its foreign elements on the face, through all the doses (in unlimited growth, the precursor's) of the last cycle, or of most of the last ones where they swing. One usually is after some dose, so a real film may be impure. Growth doesn't count as self-limited where a longer dose of the precursor, or of a co-reactant with Al or Zn, was found to raise the deposit steeply, to several layers. All four functionals put every checked deposition from a halide, a carbonyl or RuO4 too far uphill, by about half of its enthalpy's mean size, so a lack of growth, or etching, may be false even where they agree. This model missed our pass mark against published processes (70% of each outcome right, and temperatures within 50 K, better than guessing their median and 75% in order). So did an earlier version, whose cases guided its changes. It ran at its own doses, on flat faces, and is fitted to no case, but wasn't built blind to any. Growth counted, self-limited or not, at any temperature that the paper tried, unless one foreign solid stayed favoured. The figures are rev-vdW-DF2's. Its new cases are too few for a pass. Of 6 processes that grew the metal, it grew it in 3, but all of those are just old cases with one more dose. In 6 that grew an oxide or a nitride, it grew no metal, but nothing else either. For 7 precursors, its temperatures of decomposition were a mean 219 K from the published ones (42% of the absolute temperature; +162 K with its sign), or 120 K (23%; +40 K) if their carbon can become graphite, against 85 K for guessing their median. Many of the published ones are only upper bounds, and one is disputed. On the old cases, which are no test of the changes, it grew the metal in 19 of the 24 that did (RPBE in 4, and rev-vdW-DF2 in 2 if every adsorbate crowds every other), and wrongly in 3 of the 11 that didn't. It was off by 78 K (16%; +58 K) in 18 lowest reported temperatures of growth, against 47 K for guessing, and by 267 K (50%; +255 K) in 8 of decomposition, or 126 K (24%; +37 K) with graphite, against 86 K. Temperatures outside 50 to 650 °C count as those ends, and without graphite 9 of the 15 precursors didn't decompose below 650 °C. Most of the processes that grew the metal burn the ligands of Ru, Rh or Ir, and none confirms the model's growth from a chloride, or of a silicide or an aluminide. The model also missed our pass mark on published processes for Co, Cu, Ni, Pt, W and four nitrides, with no silicide or aluminide among them. They were listed beforehand, but the model was then changed after runs on closely related cycles, and a few weren't calculated. In rev-vdW-DF2 it grew the metal in 13 of 15 that did (7 if every adsorbate crowds every other, and 4 in RPBE), though two of those were only a Cu precursor's own decomposition. The count stayed at 13 until more of nitrogen's steps were added, which made it 14, but that came after these results had been seen, so the gain is no test. It grew the metal in just 2 of 12 more that had been set aside as poorer tests. It grew a conducting nitride in 2 of 10 that did, and only from 450 °C. Of 28 that gave an oxide, another nitride or nothing, it wrongly grew the conductor in 11 (4 with that crowding), and nothing in 14. With O₂ or O₃ as the only co-reactant, all 12 processes of Co, Cu, Ni and W really gave oxides, but it gave the metal in 7. It was off by a mean 122 K (23% of the absolute temperature; +89 K with its sign) in 11 lowest reported temperatures of growth, most of all on the nitrides, against 79 K for guessing their median. In 11 temperatures of decomposition, many only bounds and none on Cu or Ni, it was off by 264 K (51%; +264 K), or 135 K (26%; +84 K) with graphite, against 66 K. Those figures count as 650 °C the 2 that didn't grow below that, and the 7 that didn't decompose (1 with graphite)."], "members": [{"member": "Ru(0001)", "note": "With shared crowding, 0 K. The precursor's own deposition leaves 25 K of rev-vdW-DF2's window if its carbon can also become graphite with no barrier. At 350 °C rev-vdW-DF2 favours solid C after Ru(CH2CHCHCH2)(PhEt), by 0.79 eV an atom; and RuO2 after O2, by 0.64 eV an atom. The model keeps such atoms on top, for another dose to remove, so a real film may be less pure, or that solid. As the precursor lands, a ligand already lets go of much of its hold on the metal, so its binding includes that, and its first barriers aren't those of the whole molecule. Whether a search finds such a form is partly chance, and can make similar precursors' binding differ by over 2 eV. The precursor's carbon has no sink in the model's main runs, so any that stays shuts the face, and limits the growth by assumption. A lack of deposition by the precursor alone, or a window's upper end, is therefore no sign that it's stable. In the other limit, if its carbon can also become graphite with no barrier, which may be too easy, the precursor alone first goes on depositing at 200 °C in rev-vdW-DF2. Only bare C atoms and chains become graphite, so any other fragments can jam the face, and delay that by over 100 K. RuO2 leaves as fast as its vapour pressure in the model allows at 500 °C in RPBE. That rate is an upper bound, and the pressure can be several powers of ten off, so any etching, onset or end of growth there is unsure. ", "rev-vdW-DF2": 125.0, "r²SCAN+rVV10": 75.0, "optB88-vdW": 75.0}, {"member": "Ru(10-11)", "note": "With shared crowding, 0 K. The precursor's own deposition leaves 200 K of rev-vdW-DF2's window if its carbon can also become graphite with no barrier. At 300 °C rev-vdW-DF2 favours solid C after Ru(CH2CHCHCH2)(PhEt), by 0.68 eV an atom; and RuO2 after O2, by 0.68 eV an atom. The model keeps such atoms on top, for another dose to remove, so a real film may be less pure, or that solid. As the precursor lands, a ligand already lets go of much of its hold on the metal, so its binding includes that, and its first barriers aren't those of the whole molecule. Whether a search finds such a form is partly chance, and can make similar precursors' binding differ by over 2 eV. The precursor's carbon has no sink in the model's main runs, so any that stays shuts the face, and limits the growth by assumption. A lack of deposition by the precursor alone, or a window's upper end, is therefore no sign that it's stable. In the other limit, if its carbon can also become graphite with no barrier, which may be too easy, the precursor alone first goes on depositing at 400 °C in rev-vdW-DF2. Only bare C atoms and chains become graphite, so any other fragments can jam the face, and delay that by over 100 K. RuO3 leaves as fast as its vapour pressure in the model allows at 625 to 650 °C in r²SCAN+rVV10. That rate is an upper bound, and the pressure can be several powers of ten off, so any etching, onset or end of growth there is unsure. Near or below the simulated amounts of O*, DFT's layers rebuild the face or react, so their saturation is unsure, and a real face may go on reacting."}, {"member": "Ru(10-15)", "note": "With shared crowding, 0 K. At 250 °C rev-vdW-DF2 favours solid C after Ru(CH2CHCHCH2)(PhEt), by 0.44 eV an atom; and RuO2 after O2, by 0.72 eV an atom. The model keeps such atoms on top, for another dose to remove, so a real film may be less pure, or that solid. In the model all sites are alike, and each fragment and top has the best place that was found, so on this face every site can act as the step's edge, and the terraces have no paths of their own. As the precursor lands, a ligand already lets go of much of its hold on the metal, so its binding includes that, and its first barriers aren't those of the whole molecule. Whether a search finds such a form is partly chance, and can make similar precursors' binding differ by over 2 eV. The precursor's carbon has no sink in the model's main runs, so any that stays shuts the face, and limits the growth by assumption. A lack of deposition by the precursor alone, or a window's upper end, is therefore no sign that it's stable. In the other limit, if its carbon can also become graphite with no barrier, which may be too easy, the precursor alone first goes on depositing at 625 °C in rev-vdW-DF2. Only bare C atoms and chains become graphite, so any other fragments can jam the face, and delay that by over 100 K. RuO2 or RuO3 leaves as fast as its vapour pressure in the model allows at 550 to 650 °C in rev-vdW-DF2; 600 to 650 °C in r²SCAN+rVV10; 525 to 650 °C in optB88-vdW; 400 to 575 °C in RPBE. That rate is an upper bound, and the pressure can be several powers of ten off, so any etching, onset or end of growth there is unsure. Growth counts as self-limited at 400 to 500 °C in rev-vdW-DF2; 375 to 525 °C in r²SCAN+rVV10; 525 °C in optB88-vdW, though it's unlimited at a lower temperature. Only thresholds tell the two apart, so it may still rise in step with the dose. Up to 400 °C the film is etched as RuO4 in only some functionals (200 and 325 to 400 °C in RPBE), so that may be their error. Near or below the simulated amounts of O*, DFT's layers rebuild the face or react, so their saturation is unsure, and a real face may go on reacting.", "rev-vdW-DF2": 150.0, "optB88-vdW": 0.0, "RPBE": 0.0}]}]}